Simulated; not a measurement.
{"title": "Ordered monolayers of R–COOH (R = benzyl) on bare monoclinic ZrO₂(-111)", "method": "Plane-wave PAW DFT in VASP 6.6.1, at 0 K with no vibrations. rev-vdW-DF2 relaxed the structures, and r²SCAN+rVV10, optB88-vdW and BEEF-vdW are single points on those. The three vdW-DFs use VASP's recommended PAW datasets at 500 eV, and r²SCAN+rVV10 harder ones at 600 eV. The single points have real-space projectors, a dipole correction and on a metal a finer mesh of k-points than the relaxations. Smearing is Gaussian, of 0.15 eV on a metal and otherwise 0.03, and energies are extrapolated to none. At each density, rigid molecules with extended chains were packed from random starts, the learned potential PET-MAD-S with D3 relaxed and varied the best of those, and DFT relaxed the lowest few. The free molecule is the lowest of up to four conformers, with its chain extended. A second search on the potential began from the lowest arrangements of the heads and their protons that it had found with ethyl tails.", "known_errors": "This kind of calculation missed our marks against measured monolayers, each of which was compared at its measured density, or else at the one with the lowest energy per molecule. For 33 layers the change of work function was off by 0.5 to 0.6 eV (69 to 87%, by the functional), mostly too negative, which is about as poor as guessing one value. Only 8 of those were measured from a clean face, and there rev-vdW-DF2 was off by 0.4 eV (56%). The tilts of 22 were off by 23° (109%), mostly too large. The thicknesses of 13 were off by 18%, and the densities of 18 by 19%, both mostly too small. The energies are unchecked. A second, harder search of 55 random layers found a packing over 0.1 eV lower for 3 of them, by up to 0.3 eV (16%). It moved their changes of work function, which depend strongly on the packing, by about 0.14 eV (12%) on average, and by up to 1.6 eV. Finer k-points moved 16 layers' energies by at most 0.02 eV (0.3% on average). The layer is a perfect crystal with at most three molecules in its cell, on a flat face. So small a cell can space the heads unevenly, which overstates a layer's crowding. A real layer has disordered chains, domains and pinholes, and may rebuild the face, as thiolates do on Cu, Ag and Au by binding adatoms. The search started from the stated form of the head, with acidic protons free to move, so another form may be lower. No barrier to forming the layer, or to its falling apart, was calculated. The energies leave out the entropy that a gas loses on binding, and any solvent, so they don't by themselves say which density forms. ", "face": {"name": "bare monoclinic ZrO₂(-111)", "made": "The slab was cut from the bulk crystal, with 3 trilayers, of which the lowest is held. Its back is bare and relaxed. It keeps the lattice constants of r²SCAN+rVV10, and was relaxed again in each layer's own cell."}, "molecule": {"formula": "C₈H₈O₂", "smiles": "OC(=O)Cc1ccccc1", "R": "benzyl"}, "equation": "R–COOH → RCOO* + H*", "notation": "* marks what is on the face, and a negative energy is downhill from the clean face and the gas. The H* is on one of the face's anions. A tilt is from the face's normal, and the thickness runs from the clean face's highest atom to each molecule's highest, both other than H, and is averaged over the cell's molecules. The change of work function is that of the vacuum level over the face, against that under the slab. It leaves out band bending.", "layers": [{"molecules_per_nm²": 4.51, "area_per_molecule_Å²": 22.2, "molecules_in_the_cell": 2, "k_points": "3×3", "energy_of_the_equation_per_molecule_eV": {"rev-vdW-DF2": -2.18, "r²SCAN+rVV10": -2.42, "optB88-vdW": -2.45, "BEEF-vdW": -1.72}, "energy_per_area_in_rev-vdW-DF2_eV_per_nm²": -9.8, "change_of_work_function_eV": {"rev-vdW-DF2": -0.77, "r²SCAN+rVV10": -0.72, "optB88-vdW": -0.76, "BEEF-vdW": -0.64}, "tilt_of_each_tail_degrees": [18, 43], "thickness_Å": 6.9, "each_molecule's_bonds_to_the_face_Å": ["O–Zr 2.18", "O–Zr 2.17, O–Zr 2.26"], "packings_relaxed_with_the_potential": 457, "DFT's_other_packings_above_it_eV_per_molecule": [0.03, 0.07]}, {"molecules_per_nm²": 2.25, "area_per_molecule_Å²": 44.3, "molecules_in_the_cell": 1, "k_points": "3×3", "energy_of_the_equation_per_molecule_eV": {"rev-vdW-DF2": -2.92, "r²SCAN+rVV10": -3.25, "optB88-vdW": -3.21, "BEEF-vdW": -2.35}, "energy_per_area_in_rev-vdW-DF2_eV_per_nm²": -6.6, "change_of_work_function_eV": {"rev-vdW-DF2": -1.13, "r²SCAN+rVV10": -1.11, "optB88-vdW": -1.13, "BEEF-vdW": -1.06}, "tilt_of_each_tail_degrees": [90], "thickness_Å": 3.4, "each_molecule's_bonds_to_the_face_Å": ["O–Zr 2.22, O–Zr 2.25"], "packings_relaxed_with_the_potential": 219, "DFT's_other_packings_above_it_eV_per_molecule": [0.12, 0.17]}], "between_the_densities": {"molecules_per_nm²_with_the_lowest_energy_per_molecule": {"rev-vdW-DF2": 2.25, "r²SCAN+rVV10": 2.25, "optB88-vdW": 2.25, "BEEF-vdW": 2.25}, "one_density_is_within_0.05_eV_of_the_lowest_in_every_method": true, "energy_of_each_added_molecule_eV": {"from 2.25 to 4.51 per nm²": {"rev-vdW-DF2": -1.4, "r²SCAN+rVV10": -1.6, "optB88-vdW": -1.7, "BEEF-vdW": -1.1}}, "note": "An added molecule's energy is a small difference between two layers, which magnifies their errors several times."}, "structure_of_one_layer": {"molecules_per_nm²": 4.51, "cell_Å": [[6.32, 3.705, 0.0], [-5.65, 3.705, 0.0], [0.0, 0.0, 36.0]], "atoms_Å": ["O -3.97 3.23 1.00 held", "O 5.03 4.15 1.45 held", "O -1.21 4.24 1.54 held", "Zr -2.44 2.35 1.90 held", "O 2.58 4.36 1.93 held", "Zr 3.83 2.60 2.15 held", "Zr 0.66 3.83 2.43 held", "O 1.80 2.03 2.14 held", "Zr 0.59 0.35 2.43 held", "O 0.23 5.85 2.95 held", "O -0.56 2.26 3.15 held", "O -3.38 3.10 3.50 held", "O 3.77 2.96 4.14", "O 1.05 3.90 4.53", "O 0.25 0.32 4.75", "Zr -0.11 5.78 5.07", "O -1.40 4.17 5.24", "Zr -0.27 2.31 5.34", "Zr -3.36 3.56 5.51", "O -2.22 1.73 5.59", "Zr 2.81 3.86 5.77", "O 1.82 1.88 6.11", "O 1.65 5.69 6.30", "O 4.53 2.93 6.65", "O -0.27 2.74 7.39", "O -3.01 3.55 7.74", "O 2.52 3.83 7.92", "Zr 1.48 1.77 8.24", "O 0.19 0.18 8.37", "Zr 1.97 5.79 8.50", "Zr 4.52 3.26 8.69", "O 0.05 5.18 8.69", "Zr -1.23 3.64 9.02", "O -2.33 1.62 9.46", "O -2.38 5.46 9.31", "O 0.51 2.64 9.84", "O -1.59 3.66 11.17", "C -0.82 3.79 12.22", "O 0.35 3.35 12.27", "C -1.40 4.58 13.37", "C -1.21 4.10 14.79", "C -0.28 3.12 15.17", "C -0.16 2.75 16.51", "C -0.93 3.37 17.50", "C -1.85 4.35 17.12", "C -1.99 4.70 15.78", "H -2.47 4.75 13.17", "H -0.93 5.58 13.27", "H 0.36 2.66 14.42", "H 0.57 1.98 16.79", "H -0.83 3.08 18.54", "H -2.48 4.83 17.88", "H -2.73 5.46 15.50", "O 1.76 6.29 10.61", "C 0.82 6.87 11.26", "O -0.36 7.04 10.81", "C 1.17 7.47 12.61", "C 1.68 6.52 13.68", "C 2.63 5.52 13.44", "C 3.12 4.73 14.48", "C 2.66 4.93 15.78", "C 1.70 5.91 16.04", "C 1.21 6.69 14.99", "H 0.29 8.01 12.98", "H 1.94 8.23 12.38", "H 2.99 5.36 12.42", "H 3.86 3.96 14.27", "H 3.05 4.31 16.60", "H 1.32 6.05 17.05", "H 0.46 7.46 15.20", "H -2.27 1.62 10.44", "H 0.63 2.83 10.84"]}, "run_times": ["rev-vdW-DF2 relaxation of a molecule in VASP, with the learned potential PET-MAD-S choosing the steps, 2 runs (18 atoms): 328 to 359 s each on 32 vCPUs (AMD EPYC).", "single points of a molecule in VASP, in rev-vdW-DF2, optB88-vdW, BEEF-vdW (18 atoms): 261 s on 32 vCPUs (Intel Xeon).", "single points of a molecule in VASP, in r²SCAN+rVV10 (18 atoms): 386 s on 32 vCPUs (AMD EPYC).", "search over packings with the learned potential PET-MAD-S and D3, 6 runs (58 to 72 atoms): 375 to 718 s each on 32 vCPUs (AMD EPYC, Intel Xeon).", "rev-vdW-DF2 relaxation in VASP, with the learned potential PET-MAD-S choosing the steps, 6 runs (54 to 72 atoms): 328 to 947 s each on 32 vCPUs (AMD EPYC, Intel Xeon).", "rev-vdW-DF2 relaxation in VASP, with the learned potential PET-MAD-S choosing the steps, 3 runs (36 atoms): 560 to 635 s each on 16 vCPUs (AMD EPYC).", "single points in VASP, in rev-vdW-DF2, optB88-vdW, BEEF-vdW, 2 runs (54 to 72 atoms): 450 to 518 s each on 32 vCPUs (AMD EPYC, Intel Xeon).", "single points in VASP, in r²SCAN+rVV10, 3 runs (36 to 72 atoms): 521 to 969 s each on 32 vCPUs (AMD EPYC).", "single points in VASP, in rev-vdW-DF2, with spin, 2 runs (54 to 72 atoms): 406 to 1,476 s each on 32 vCPUs (AMD EPYC).", "single points in VASP, in rev-vdW-DF2, optB88-vdW, BEEF-vdW (36 atoms): 695 s on 16 vCPUs (Intel Xeon).", "search over packings with the learned potential PET-MAD-S and D3, 6 runs (47 to 54 atoms): 228 to 626 s each on 16 vCPUs (AMD EPYC)."]}